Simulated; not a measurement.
{"series": "Adsorption of RuCp2 on GaN(10-10)", "what_changes": "how the surface is ended", "about": "These values are gathered from the members' own records, and the series may have further members that aren't given here. A pair of members is compared in the methods that have both. The methods disagree on it if two put it in opposite orders, each by more than any stated margin, and it's otherwise too close to tell if one is within that margin. Signs are counted likewise. A percentage is null where the mean size is within the margin. Agreement between methods doesn't show that they're right.", "quantities": [{"quantity": "adsorption energy, in eV", "methods_and_checks": ["Plane-wave PAW DFT, with one adsorbate in a periodic slab's cell. A learned potential proposed the poses, r²SCAN+rVV10 relaxed the best, and the other functionals took its lowest structure, which they relaxed again on metals and left as it was elsewhere, so another form may be lower in them. Each value is for the lowest structure found in which the adsorbate stays whole, counted from the clean slab and the free adsorbate, and is negative for binding. A member that reacted in every start, or in effect in its lowest structure, is missing. Reactions weren't searched for and no barrier was calculated, so a member with no remark on a lower product may be only metastable too. Members can also differ in their cell, as each one's coverage shows, and unlike surfaces in their slab's thickness and in how fully they're ended."], "members": [{"member": "bare GaN(10-10)", "note": "1.0 per nm²; Ru bonded to the surface's Ga at 2.53 Å, with 1 Ru–C bond much stretched; its class is unchecked against measurements; its own record has a doubt", "r²SCAN+rVV10": -1.7, "rev-vdW-DF2": -1.6, "RPBE-D3": -1.6, "HSE06-D3": -1.87, "ωB97M-V": -1.63}, {"member": "GaN(10-10), with one F on each top Ga and one H on each top N", "note": "1.0 per nm²; no bond to the surface; its class is unchecked against measurements; its own record has a doubt", "r²SCAN+rVV10": -0.63, "rev-vdW-DF2": -0.48, "RPBE-D3": -0.54, "HSE06-D3": -0.64}, {"member": "GaN(10-10), with one NH₂ on each top Ga and one H on each top N", "note": "1.0 per nm²; no bond to the surface; its class is unchecked against measurements", "r²SCAN+rVV10": -0.64, "rev-vdW-DF2": -0.48, "RPBE-D3": -0.61, "HSE06-D3": -0.66, "ωB97M-V": -0.69}, {"member": "GaN(10-10), with one OH on each top Ga and one H on each top N", "note": "1.0 per nm²; no bond to the surface; its class is unchecked against measurements", "r²SCAN+rVV10": -0.63, "rev-vdW-DF2": -0.47, "RPBE-D3": -0.56, "HSE06-D3": -0.63, "ωB97M-V": -0.67}], "agreement": {"margin": 0.05, "all methods": {"on_each_member's_sign": {"agree": 4, "disagree": 0}, "on_each_pair's_order": {"agree": 3, "disagree": 0, "too_close_to_tell": 3}}, "rev-vdW-DF2 against r²SCAN+rVV10": {"on_each_member's_sign": {"agree": 4, "disagree": 0}, "on_each_pair's_order": {"agree": 3, "disagree": 0, "too_close_to_tell": 3}, "mean_difference": 0.142, "mean_absolute_difference_as_percent_of_the_mean_size": 15.8, "mean_absolute_difference_in_changes_between_members_as_percent_of_their_mean_size": 5.9}, "RPBE-D3 against r²SCAN+rVV10": {"on_each_member's_sign": {"agree": 4, "disagree": 0}, "on_each_pair's_order": {"agree": 3, "disagree": 0, "too_close_to_tell": 3}, "mean_difference": 0.0725, "mean_absolute_difference_as_percent_of_the_mean_size": 8.1, "mean_absolute_difference_in_changes_between_members_as_percent_of_their_mean_size": 7.1}, "HSE06-D3 against r²SCAN+rVV10": {"on_each_member's_sign": {"agree": 4, "disagree": 0}, "on_each_pair's_order": {"agree": 3, "disagree": 0, "too_close_to_tell": 3}, "mean_difference": -0.05, "mean_absolute_difference_as_percent_of_the_mean_size": 5.6, "mean_absolute_difference_in_changes_between_members_as_percent_of_their_mean_size": 16.1}, "ωB97M-V against r²SCAN+rVV10": {"on_each_member's_sign": {"agree": 3, "disagree": 0}, "on_each_pair's_order": {"agree": 2, "disagree": 0, "too_close_to_tell": 1}, "mean_difference": -0.00667, "mean_absolute_difference_as_percent_of_the_mean_size": 5.4, "mean_absolute_difference_in_changes_between_members_as_percent_of_their_mean_size": 11.2}}}]}